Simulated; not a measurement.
{"material": "amorphous Al₆₁Si₃₉ oxide", "family": "silicate, aluminate and oxynitride glasses", "design": {"Al": 61, "Mg": 0, "Sr": 0, "La": 0, "Y": 0, "Sc": 0, "Ta": 0, "Ti": 0, "nitrogen": 0}, "nominal_atomic_percent": {"Al": 22.64, "Si": 14.47, "O": 62.89}, "method": "One small cell of this glass, which a learned potential quenched from the melt. r²SCAN in the DFT code relaxed the atoms without spin, in a cell whose volume the potential had set, and HSE06 was run on the result. A gap lies between a cell's highest filled and lowest empty levels at Γ, so tail and defect states count. The formation energy is from the elements' crystals and O₂ and N₂ molecules, with no correction. The quench is many orders of magnitude faster than any real melt's, and the glass has no hydrogen or pores, so a deposited film may be denser or lighter. This composition may crystallise or unmix when it is really melted.", "check_against_measurements": "None of these values has been checked against measurements.", "atoms_in_the_cell": {"Al": 18, "O": 51, "Si": 12}, "shows_crystalline_order": false, "formation_energy_ev_per_atom": -3.037, "r2scan_gap_ev": 4.22, "hse06_gap_ev": 5.325, "relaxation": {"converged": true, "steps": 5, "energy_change_ev": -0.105, "largest_force_left_ev_per_angstrom": 0.029}, "structure_from_the_learned_potential": {"cubic_cell_side_angstrom": 10.151, "positions_angstrom": {"Al": [[6.69, 5.461, 5.878], [8.991, 3.487, 4.735], [4.545, 8.464, 10.127], [8.94, 6.648, 7.157], [3.856, 4.181, 7.542], [0.327, 2.384, 9.877], [0.348, 2.299, 6.61], [7.191, 10.037, 1.367], [6.169, 4.64, 3.318], [8.07, 2.489, 1.908], [1.794, 6.434, 8.422], [7.004, 9.199, 8.377], [7.367, 5.578, 1.029], [8.036, 1.6, 8.884], [5.477, 1.548, 3.785], [1.305, 5.401, 5.725], [9.339, 7.522, 9.681], [9.845, 6.746, 2.526]], "O": [[3.46, 9.723, 0.314], [1.852, 1.597, 9.659], [1.272, 0.436, 1.681], [5.869, 8.738, 1.338], [7.432, 4.327, 4.642], [5.578, 4.818, 7.19], [8.664, 7.157, 3.671], [6.715, 1.327, 2.336], [8.836, 6.57, 0.972], [4.491, 6.797, 0.334], [0.311, 5.218, 3.045], [5.338, 5.658, 4.652], [6.608, 1.265, 5.039], [6.299, 6.244, 2.309], [2.072, 3.268, 3.127], [2.113, 5.934, 10.044], [3.582, 1.855, 1.545], [9.449, 2.881, 3.081], [10.112, 9.003, 10.074], [7.632, 0.419, 7.391], [8.983, 1.911, 5.659], [8.11, 7.852, 8.406], [0.037, 6.529, 8.535], [9.755, 2.199, 8.233], [4.964, 3.242, 3.292], [0.328, 3.862, 5.658], [7.445, 7.122, 5.923], [4.203, 7.539, 3.282], [3.816, 2.672, 6.727], [0.077, 6.574, 6.0], [7.973, 5.085, 7.238], [8.465, 9.458, 5.218], [2.781, 7.867, 8.06], [8.787, 2.035, 0.367], [7.189, 0.135, 9.76], [1.668, 1.358, 6.092], [3.937, 1.138, 4.509], [3.761, 4.651, 1.646], [7.284, 4.061, 1.945], [4.071, 4.387, 9.244], [6.505, 8.531, 3.795], [3.756, 10.111, 6.844], [0.626, 3.636, 0.896], [5.257, 8.677, 8.4], [8.802, 9.804, 2.004], [6.846, 5.361, 9.592], [4.373, 7.662, 5.975], [2.329, 5.151, 7.248], [2.655, 5.91, 4.728], [0.709, 8.094, 2.268], [6.961, 2.903, 8.517]], "Si": [[7.875, 0.703, 5.784], [6.824, 4.464, 8.288], [3.531, 3.238, 2.391], [7.848, 8.078, 4.631], [3.602, 5.448, 0.213], [0.158, 9.387, 1.496], [0.65, 3.766, 2.479], [2.568, 0.83, 0.716], [3.292, 1.311, 6.003], [4.028, 6.698, 4.69], [5.676, 7.728, 2.648], [3.957, 8.587, 7.253]]}}, "structure_relaxed_by_dft": {"cubic_cell_side_angstrom": 10.151, "positions_angstrom": {"Al": [[6.694, 5.472, 5.885], [9.005, 3.494, 4.751], [4.487, 8.443, 10.084], [8.968, 6.646, 7.152], [3.86, 4.158, 7.562], [0.337, 2.346, 9.901], [0.351, 2.261, 6.623], [7.183, 10.03, 1.371], [6.175, 4.653, 3.314], [8.073, 2.476, 1.917], [1.812, 6.42, 8.443], [7.01, 9.193, 8.377], [7.411, 5.576, 1.028], [8.034, 1.604, 8.887], [5.453, 1.551, 3.792], [1.316, 5.392, 5.734], [9.369, 7.525, 9.671], [9.877, 6.776, 2.535]], "O": [[3.438, 9.724, 0.317], [1.909, 1.659, 9.629], [1.221, 0.494, 1.616], [5.853, 8.737, 1.324], [7.443, 4.342, 4.64], [5.583, 4.826, 7.193], [8.657, 7.184, 3.644], [6.696, 1.327, 2.339], [8.868, 6.581, 0.977], [4.488, 6.785, 0.338], [0.29, 5.221, 3.058], [5.345, 5.675, 4.646], [6.588, 1.309, 5.054], [6.314, 6.245, 2.298], [2.061, 3.286, 3.133], [2.113, 5.894, 10.056], [3.574, 1.857, 1.571], [9.444, 2.875, 3.096], [10.104, 9.019, 10.075], [7.622, 0.422, 7.385], [8.977, 1.906, 5.674], [8.126, 7.851, 8.397], [0.056, 6.532, 8.522], [9.76, 2.17, 8.251], [4.952, 3.252, 3.313], [0.333, 3.843, 5.69], [7.446, 7.134, 5.912], [4.18, 7.514, 3.249], [3.829, 2.666, 6.713], [0.082, 6.556, 5.976], [7.977, 5.092, 7.229], [8.422, 9.469, 5.195], [2.846, 7.847, 8.146], [8.78, 2.016, 0.375], [7.191, 0.131, 9.759], [1.676, 1.341, 6.099], [3.927, 1.118, 4.512], [3.753, 4.648, 1.657], [7.288, 4.055, 1.948], [4.106, 4.369, 9.259], [6.476, 8.516, 3.78], [3.756, 10.108, 6.855], [0.602, 3.625, 0.904], [5.274, 8.661, 8.385], [8.786, 9.805, 2.005], [6.886, 5.37, 9.588], [4.326, 7.669, 5.955], [2.342, 5.15, 7.254], [2.655, 5.901, 4.718], [0.733, 8.129, 2.268], [6.968, 2.912, 8.509]], "Si": [[7.853, 0.715, 5.777], [6.83, 4.473, 8.282], [3.519, 3.242, 2.404], [7.825, 8.079, 4.609], [3.607, 5.424, 0.22], [0.148, 9.407, 1.494], [0.643, 3.773, 2.479], [2.565, 0.853, 0.705], [3.293, 1.304, 6.01], [4.013, 6.701, 4.67], [5.652, 7.72, 2.624], [3.957, 8.581, 7.254]]}}, "run_times": ["a learned potential's quench at 7 K/ps in LAMMPS, 4 melts to a run, 4 runs (399 to 404 atoms): 2,974 to 3,330 s each on 4 vCPUs (Intel Xeon).", "a learned potential's quench of 6 small cells in LAMMPS (81 atoms): 166 s on 4 vCPUs (Intel Xeon).", "r²SCAN relaxation, 6 runs (78 to 81 atoms): 19 to 25 s each on 16 vCPUs (AMD EPYC).", "r²SCAN single point, 6 runs (78 to 81 atoms): 7 to 9 s each on 16 vCPUs (AMD EPYC).", "HSE06 single point, 6 runs (78 to 81 atoms): 13 to 23 s each on 16 vCPUs (AMD EPYC, Intel Xeon)."]}